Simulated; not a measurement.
{"formula": "PtIn6Si2O9", "space_group": "Fm-3m", "property": "Bader charges", "method": {"name": "r²SCAN, with Bader's analysis of the density", "program": "our DFT code", "known_error": "In our tests on over 100 crystals, our DFT code's and VASP's mean charges of an element differed by 0.01 e in the median, and by about 0.3 e at most, in perchlorates, where our DFT code's match a calculation with all the electrons."}, "notes": ["Sites are numbered by element in the order of the structure's list, and are given only where an element's atoms differ by 0.05 e or more.", "A Bader charge is not an oxidation state: in a salt it's usually smaller, and in an alloy it also counts how the atoms share the space.", "Our own script averages the atoms' charges, and gives any maximum of the density on a bond between two like atoms of a non-metal or metalloid to those atoms.", "The values leave out spin–orbit coupling.", "The remaining notes are on the crystal's structure and ground state.", "The gap of an oxide of Zn, Cd, In or tetravalent Sn in r²SCAN is often half the real one."], "values": {"mean_charges_e": {"Pt": -1.37, "In": 1.41, "Si": 3.3, "O": -1.52}, "charges_of_unlike_sites_e": {"O1": -1.32, "O2": -1.54}, "mean_basin_volumes_Å3": {"Pt": 26.0, "In": 15.8, "Si": 2.8, "O": 13.4}}, "structure": {"cell": {"a": 9.959}, "sites": [["Pt", "4a", 0, 0, 0], ["In", "24e", 0.2607, 0, 0], ["Si", "8c", 0.25, 0.25, 0.25], ["O", "4b", 0.5, 0.5, 0.5], ["O", "32f", 0.3451, 0.3451, 0.3451]], "relaxed_in": "r²SCAN", "starting_structure": "a guess, made by putting other elements into another crystal's structure, and relaxing or resizing it with learned potentials"}, "ground_state": {"method": "r²SCAN", "program": "our DFT code", "energy_above_hull_meV_per_atom": 0, "magnetic_order": "none"}, "run_times": {"this_property": ["Our DFT code, r²SCAN single point with Bader charges (18 atoms, 6×6×6 k-mesh): 18 s on 4 vCPUs (AMD EPYC)."]}}